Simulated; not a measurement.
{"title": "Ordered monolayers of R–PO(OH)₂ (R = phenyl) on bare WC(0001), ending in W", "method": "Plane-wave PAW DFT in VASP 6.6.1, at 0 K with no vibrations. rev-vdW-DF2 relaxed the structures, and r²SCAN+rVV10, optB88-vdW and BEEF-vdW are single points on those. The three vdW-DFs use VASP's recommended PAW datasets at 500 eV, and r²SCAN+rVV10 harder ones at 600 eV. The single points have real-space projectors, a dipole correction and on a metal a finer mesh of k-points than the relaxations. Smearing is Gaussian, of 0.15 eV on a metal and otherwise 0.03, and energies are extrapolated to none. At each density, rigid molecules with extended chains were packed from random starts, the learned potential PET-MAD-S with D3 relaxed and varied the best of those, and DFT relaxed the lowest few. The free molecule is the lowest of up to four conformers, with its chain extended. A second search on the potential began from the lowest arrangements of the heads and their protons that it had found with ethyl tails. Where a layer seemed to lie too high it had a further start, which was built from a like layer with another tail or on a like face, or came from a longer search on the potential. Further searches started with a ring lying flat on the face, and at each density also with an upright molecule beside it. That one was free to leave the face.", "known_errors": "This kind of calculation missed our marks against measured monolayers, each of which was compared at its measured density, or else at the one with the lowest energy per molecule. For 33 layers the change of work function was off by 0.5 to 0.6 eV (69 to 87%, by the functional), mostly too negative, which is about as poor as guessing one value. Only 8 of those were measured from a clean face, and there rev-vdW-DF2 was off by 0.4 eV (56%). The tilts of 22 were off by 23° (109%), mostly too large. The thicknesses of 13 were off by 18%, and the densities of 18 by 19%, both mostly too small. The energies are unchecked. A second, harder search of 55 random layers found a packing over 0.1 eV lower for 3 of them, by up to 0.3 eV (16%). It moved their changes of work function, which depend strongly on the packing, by about 0.14 eV (12%) on average, and by up to 1.6 eV. Finer k-points moved 16 layers' energies by at most 0.02 eV (0.3% on average). The layer is a perfect crystal with at most three molecules in its cell, on a flat face. So small a cell can space the heads unevenly, which overstates a layer's crowding. A real layer has disordered chains, domains and pinholes, and may rebuild the face, as thiolates do on Cu, Ag and Au by binding adatoms. The search started from the stated form of the head, with acidic protons free to move, so another form may be lower. No barrier to forming the layer, or to its falling apart, was calculated. The energies leave out the entropy that a gas loses on binding, and any solvent, so they don't by themselves say which density forms. ", "face": {"name": "bare WC(0001), ending in W", "made": "The slab was cut from the bulk crystal, with 7 atomic layers, and W outermost on both sides. The lowest 3 are held at the bulk's places. It keeps the lattice constants of r²SCAN+rVV10, and was relaxed again in each layer's own cell."}, "molecule": {"formula": "C₆H₇O₃P", "smiles": "OP(=O)(O)c1ccccc1", "R": "phenyl"}, "equation": "R–PO(OH)₂ → RPO₃H* + ½ H₂", "notation": "* marks what is on the face, and a negative energy is downhill from the clean face and the gas. A tilt is from the face's normal, and the thickness runs from the clean face's highest atom to each molecule's highest, both other than H, and is averaged over the cell's molecules. The change of work function is that of the vacuum level over the face, against that under the slab.", "layers": [{"molecules_per_nm²": 4.55, "area_per_molecule_Å²": 22.0, "molecules_in_the_cell": 2, "k_points": "5×8", "energy_of_the_equation_per_molecule_eV": {"rev-vdW-DF2": -3.35, "r²SCAN+rVV10": -3.44, "optB88-vdW": -3.59, "BEEF-vdW": -2.69}, "energy_per_area_in_rev-vdW-DF2_eV_per_nm²": -15.2, "change_of_work_function_eV": {"rev-vdW-DF2": -2.93, "r²SCAN+rVV10": -3.11, "optB88-vdW": -2.9, "BEEF-vdW": -2.83}, "work_function_of_the_clean_slab_eV": {"rev-vdW-DF2": 5.12, "r²SCAN+rVV10": 5.15, "optB88-vdW": 5.1, "BEEF-vdW": 5.11}, "tilt_of_each_tail_degrees": [3, 3], "thickness_Å": 7.3, "each_molecule's_bonds_to_the_face_Å": ["O–W 2.19, O–W 2.20, O–W 2.31", "O–W 2.22, O–W 2.22, O–W 2.31"], "packings_relaxed_with_the_potential": 236, "DFT's_other_packings_above_it_eV_per_molecule": [0.02, 0.04, 0.06]}, {"molecules_per_nm²": 3.9, "area_per_molecule_Å²": 25.6, "molecules_in_the_cell": 2, "k_points": "4×8", "energy_of_the_equation_per_molecule_eV": {"rev-vdW-DF2": -3.11, "r²SCAN+rVV10": -3.19, "optB88-vdW": -3.32, "BEEF-vdW": -2.5}, "energy_per_area_in_rev-vdW-DF2_eV_per_nm²": -12.1, "change_of_work_function_eV": {"rev-vdW-DF2": -2.84, "r²SCAN+rVV10": -3.02, "optB88-vdW": -2.81, "BEEF-vdW": -2.72}, "work_function_of_the_clean_slab_eV": {"rev-vdW-DF2": 5.12, "r²SCAN+rVV10": 5.15, "optB88-vdW": 5.1, "BEEF-vdW": 5.11}, "tilt_of_each_tail_degrees": [3, 5], "thickness_Å": 7.3, "each_molecule's_bonds_to_the_face_Å": ["O–W 2.22, O–W 2.24, O–W 2.35", "O–W 2.18, O–W 2.20, O–W 2.30"], "packings_relaxed_with_the_potential": 236, "DFT's_other_packings_above_it_eV_per_molecule": [0.06, 0.08, 0.12]}, {"molecules_per_nm²": 3.42, "area_per_molecule_Å²": 29.3, "molecules_in_the_cell": 2, "k_points": "4×7", "energy_of_the_equation_per_molecule_eV": {"rev-vdW-DF2": -3.49, "r²SCAN+rVV10": -3.55, "optB88-vdW": -3.53, "BEEF-vdW": -2.48}, "energy_per_area_in_rev-vdW-DF2_eV_per_nm²": -11.9, "change_of_work_function_eV": {"rev-vdW-DF2": -0.35, "r²SCAN+rVV10": -0.47, "optB88-vdW": -0.29, "BEEF-vdW": -0.22}, "work_function_of_the_clean_slab_eV": {"rev-vdW-DF2": 5.12, "r²SCAN+rVV10": 5.14, "optB88-vdW": 5.08, "BEEF-vdW": 5.09}, "tilt_of_each_tail_degrees": [92, 52], "thickness_Å": 5.4, "each_molecule's_bonds_to_the_face_Å": ["O–W 2.05, O–W 2.13, C–W 2.18, C–W 2.21, C–W 2.22, C–W 2.51, C–W 2.56, C–W 2.58, C–W 2.59, C–W 2.60, C–W 2.69, C–W 2.71", "O–W 2.06"], "packings_relaxed_with_the_potential": 205, "DFT's_other_packings_above_it_eV_per_molecule": [0.01], "doubts": ["Some of these results are doubtful; see the notes after them."], "notes_on_the_results": {"doubts": ["A ring has leant over, and binds the metal through its own carbons, so its values are unlike an upright layer's, which in BEEF-vdW is often the lower."]}}], "between_the_densities": {"molecules_per_nm²_with_the_lowest_energy_per_molecule": {"rev-vdW-DF2": 3.42, "r²SCAN+rVV10": 3.42, "optB88-vdW": 4.55, "BEEF-vdW": 4.55}, "one_density_is_within_0.05_eV_of_the_lowest_in_every_method": false, "energy_of_each_added_molecule_eV": {"from 3.42 to 3.90 per nm²": {"rev-vdW-DF2": -0.4, "r²SCAN+rVV10": -0.6, "optB88-vdW": -1.9, "BEEF-vdW": -2.6}, "from 3.90 to 4.55 per nm²": {"rev-vdW-DF2": -4.8, "r²SCAN+rVV10": -5.0, "optB88-vdW": -5.2, "BEEF-vdW": -3.8}}, "note": "An added molecule's energy is a small difference between two layers, which magnifies their errors several times."}, "structure_of_one_layer": {"molecules_per_nm²": 4.55, "cell_Å": [[-7.553, -4.361, 0.0], [2.518, -4.361, 0.0], [0.0, 0.0, 36.0]], "atoms_Å": ["W -5.04 -5.81 1.00 held", "C -3.36 -5.81 2.42 held", "W -5.04 -5.81 3.83 held", "C -3.36 -5.81 5.26", "W -5.04 -5.81 6.68", "C -3.35 -5.81 8.12", "W -5.03 -5.81 9.49", "W -2.52 -4.36 1.00 held", "C -0.84 -4.36 2.42 held", "W -2.52 -4.36 3.83 held", "C -0.84 -4.36 5.26", "W -2.52 -4.36 6.68", "C -0.84 -4.36 8.12", "W -2.52 -4.36 9.51", "W -5.04 -2.91 1.00 held", "C -3.36 -2.91 2.42 held", "W -5.04 -2.91 3.83 held", "C -3.36 -2.91 5.26", "W -5.03 -2.91 6.68", "C -3.36 -2.90 8.12", "W -5.05 -2.90 9.52", "W 0.00 -2.91 1.00 held", "C 1.68 -2.91 2.42 held", "W 0.00 -2.91 3.83 held", "C 1.68 -2.91 5.26", "W 0.00 -2.91 6.68", "C 1.68 -2.91 8.12", "W 0.00 -2.91 9.49", "W -2.52 -1.45 1.00 held", "C -0.84 -1.45 2.42 held", "W -2.52 -1.45 3.83 held", "C -0.84 -1.45 5.26", "W -2.52 -1.45 6.68", "C -0.84 -1.45 8.13", "W -2.52 -1.45 9.52", "W 0.00 0.00 1.00 held", "C -5.87 -4.36 2.42 held", "W 0.00 0.00 3.83 held", "C -5.87 -4.36 5.26", "W 0.00 0.00 6.69", "C -5.88 -4.36 8.13", "W 0.01 -0.02 9.53", "O -9.94 -5.73 11.71", "P -8.49 -5.75 12.19", "O -7.53 -4.66 11.71", "O -7.82 -7.21 11.78", "C -8.45 -5.76 13.98", "C -9.57 -5.34 14.72", "C -9.51 -5.31 16.11", "C -8.34 -5.70 16.77", "C -7.23 -6.12 16.04", "C -7.28 -6.15 14.65", "H -8.47 -7.96 11.92", "H -10.48 -5.04 14.20", "H -10.38 -4.97 16.68", "H -8.30 -5.67 17.86", "H -6.32 -6.44 16.55", "H -6.41 -6.49 14.07", "O -2.49 -4.49 11.72", "P -3.19 -5.77 12.20", "O -2.70 -7.13 11.73", "O -4.79 -5.65 11.79", "C -3.23 -5.74 13.99", "C -3.08 -4.53 14.68", "C -3.14 -4.51 16.07", "C -3.36 -5.69 16.78", "C -3.53 -6.90 16.10", "C -3.47 -6.93 14.70", "H -5.17 -4.74 11.96", "H -2.92 -3.60 14.12", "H -3.02 -3.56 16.60", "H -3.41 -5.67 17.87", "H -3.70 -7.83 16.64", "H -3.60 -7.87 14.17"]}, "run_times": ["rev-vdW-DF2 relaxation of a molecule in VASP, with the learned potential PET-MAD-S choosing the steps, 2 runs (17 atoms): 363 to 450 s each on 32 vCPUs (AMD EPYC, Intel Xeon).", "single points of a molecule in VASP, in rev-vdW-DF2, optB88-vdW, BEEF-vdW (17 atoms): 207 s on 32 vCPUs (Intel Xeon).", "single points of a molecule in VASP, in r²SCAN+rVV10 (17 atoms): 248 s on 32 vCPUs (AMD EPYC).", "rev-vdW-DF2 relaxation of a molecule in VASP, with the learned potential PET-MAD-S choosing the steps (2 atoms): 160 s on 8 vCPUs (AMD EPYC).", "single points of a molecule in VASP, in rev-vdW-DF2, optB88-vdW, BEEF-vdW (2 atoms): 206 s on 8 vCPUs (AMD EPYC).", "single points of a molecule in VASP, in r²SCAN+rVV10 (2 atoms): 183 s on 8 vCPUs (AMD EPYC).", "search over packings with the learned potential PET-MAD-S and D3, 17 runs (66 to 88 atoms): 242 to 973 s each on 32 vCPUs (AMD EPYC, Intel Xeon).", "rev-vdW-DF2 relaxation in VASP, with the learned potential PET-MAD-S choosing the steps, 13 runs (56 to 88 atoms): 1,184 to 3,682 s each on 32 vCPUs (AMD EPYC, Intel Xeon).", "rev-vdW-DF2 relaxation in VASP, with the learned potential PET-MAD-S choosing the steps, 11 runs (28 to 49 atoms): 900 to 2,464 s each on 16 vCPUs (AMD EPYC, Intel Xeon).", "single points in VASP, in rev-vdW-DF2, optB88-vdW, BEEF-vdW, 8 runs (56 to 88 atoms): 2,171 to 6,254 s each on 32 vCPUs (AMD EPYC, Intel Xeon).", "single points in VASP, in rev-vdW-DF2, optB88-vdW, BEEF-vdW, 4 runs (42 to 49 atoms): 3,408 to 4,214 s each on 16 vCPUs (AMD EPYC).", "single points in VASP, in r²SCAN+rVV10, 6 runs (42 to 88 atoms): 2,812 to 4,753 s each on 32 vCPUs (AMD EPYC, Intel Xeon).", "single points in VASP, in rev-vdW-DF2, with spin, 3 runs (74 to 88 atoms): 860 to 2,378 s each on 32 vCPUs (AMD EPYC, Intel Xeon).", "search over packings with the learned potential PET-MAD-S and D3, 7 runs (40 to 44 atoms): 121 to 467 s each on 16 vCPUs (AMD EPYC, Intel Xeon)."]}